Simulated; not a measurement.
{"property": "segregation of a dopant, solute or vacancy to a planar fault", "host": "InN", "host_structure": "wurtzite", "fault": "I2 stacking fault on (0 0 0 1)", "guest": "Si on a site of In, at a charge of +1", "series": ["Guests on sites of In at the I2 stacking fault on (0 0 0 1) in wurtzite InN"], "definition": "A segregation energy is that of the cell with the guest at a site, less that with it at the reference, 11.1 Å from the fault's middle. A negative one means that the fault binds the guest. The cell has a uniform background of opposite charge, and no free carriers. The record is for this charge alone, which needn't be the stable one. The fault is polar: in r²SCAN an electron's potential energy steps by −0.19 eV across it, as the height rises towards the cation face. So a positive guest lies 0.190 eV higher anywhere above the fault, until free carriers screen the step. Its energies are shifted to count from the crystal on the other side, with the repeated cell's own field taken out. Every method takes r²SCAN's step, so they agree more than they otherwise would.", "method": "r²SCAN, with plane waves and PAW, in a fixed periodic cell of 192 sites, in which the faults lie 23 Å apart and the guest 12.3 Å from its images. The learned potential PET-MAD, which knows no charge, relaxed 24 starts, with the guest or its neighbours pushed off each site. r²SCAN relaxed every atom, from each ideal site, shaken and without symmetry. The plane waves faded out smoothly about a cutoff of 510 eV, with Gaussian smearing of 0.01 eV, and energies are taken to zero width. The k-mesh was 2×2×1, shifted off Γ. The DFT code's search for lower electronic states ran on each final structure, and included magnetic ones. HSE06 and PBEsol repeated the main sites as single points on r²SCAN's structures, at 480 and 480 eV. The structures were scaled by 0.998 for PBEsol, which brings the pure host to that functional's own volume. There is no spin–orbit coupling, and no vibration or temperature. Neighbours are listed out to 2.64 Å, or to 1.22 times the nearest one's distance if that is more.", "known_errors": "No segregation energy has been checked against a measurement. Wider or longer cells moved ten guests' energies by 0.003 eV (3%) on average, and at most by 0.019. A search with about three times the starts, and harder shakes, changed one of 32 cases drawn at random by over 0.01 eV: an interstitial H, by 0.08. None of those guests had a lone pair.", "segregation_energy_on_the_site_nearest_the_fault's_middle_eV": {"r2SCAN": 0.125, "HSE06": 0.132, "PBEsol": 0.117}, "agreement": "The methods agree on the sign. They span 0.015, or 12% of their mean size.", "lowest_site_near_the_fault": {"height_ang": -5.39, "segregation_energy_eV": {"r2SCAN": 0.001, "HSE06": -0.005, "PBEsol": 0.005}}, "sites": [{"height_ang": 0.35, "segregation_energy_eV": {"r2SCAN": 0.125, "HSE06": 0.132, "PBEsol": 0.117}, "r2SCAN": {"without_the_guest": {"stacking": "cubic", "neighbours_ang": "3 N at 2.166, 1 N at 2.174", "bader_charge_e": 1.54}, "neighbours_ang": "4 N at 1.808", "move_off_the_site_ang": 0.01, "bader_charge_e": 3.09, "gap_on_a_mesh_that_misses_the_band_edges_eV": 1.04}}, {"height_ang": -2.53, "segregation_energy_eV": {"r2SCAN": 0.034, "HSE06": 0.034, "PBEsol": 0.03}, "r2SCAN": {"without_the_guest": {"stacking": "cubic", "neighbours_ang": "3 N at 2.164, 1 N at 2.174", "bader_charge_e": 1.55}, "neighbours_ang": "4 N at 1.808", "move_off_the_site_ang": 0.0, "bader_charge_e": 3.09, "gap_on_a_mesh_that_misses_the_band_edges_eV": 1.09}}, {"height_ang": 3.22, "segregation_energy_eV": {"r2SCAN": 0.186}, "r2SCAN": {"without_the_guest": {"stacking": "hexagonal", "neighbours_ang": "4 N at 2.165", "bader_charge_e": 1.54}, "neighbours_ang": "1 N at 1.803, 3 N at 1.810", "move_off_the_site_ang": 0.02, "bader_charge_e": 3.09, "gap_on_a_mesh_that_misses_the_band_edges_eV": 1.01}}, {"height_ang": -5.39, "segregation_energy_eV": {"r2SCAN": 0.001, "HSE06": -0.005, "PBEsol": 0.005}, "r2SCAN": {"without_the_guest": {"stacking": "hexagonal", "neighbours_ang": "3 N at 2.163, 1 N at 2.168", "bader_charge_e": 1.55}, "neighbours_ang": "1 N at 1.804, 3 N at 1.810", "move_off_the_site_ang": 0.01, "bader_charge_e": 3.1, "gap_on_a_mesh_that_misses_the_band_edges_eV": 1.13}}, {"height_ang": 8.95, "segregation_energy_eV": {"r2SCAN": 0.191}, "r2SCAN": {"without_the_guest": {"stacking": "hexagonal", "neighbours_ang": "3 N at 2.163, 1 N at 2.168", "bader_charge_e": 1.55}, "neighbours_ang": "1 N at 1.803, 3 N at 1.810", "move_off_the_site_ang": 0.01, "bader_charge_e": 3.1, "gap_on_a_mesh_that_misses_the_band_edges_eV": 1.04}}, {"height_ang": -11.12, "role": "the reference", "stands_at_eV": 0.0, "r2SCAN": {"without_the_guest": {"stacking": "hexagonal", "neighbours_ang": "3 N at 2.163, 1 N at 2.168", "bader_charge_e": 1.55}, "neighbours_ang": "1 N at 1.803, 3 N at 1.810", "move_off_the_site_ang": 0.01, "bader_charge_e": 3.1, "gap_on_a_mesh_that_misses_the_band_edges_eV": 1.09}}], "clean_fault_r2SCAN": {"energy_mJ_per_m2": 83.4, "expansion_along_the_normal_ang": 0.038, "volume_for_each_site_ang3": 15.62}, "perfect_crystal_r2SCAN": {"space_group": "P6_3mc (186)", "unstrained_cell_to_which_the_indices_refer": {"a_ang": 3.548, "b_ang": 3.548, "c_ang": 5.722, "alpha": 90.0, "beta": 90.0, "gamma": 120.0}, "bulk_modulus_at_fixed_shape_and_sites_GPa": 140, "unstrained_gap_eV": 0.08}, "structures_r2SCAN": {"about": "The atoms are those nearest the guest, in Å from it, with z along the fault's normal.", "cell_ang": [[10.643, -6.145, 0.0], [0.0, 12.289, 0.0], [-1.774, -1.024, 22.926]], "at_a_height_of_0.35_ang": ["Si 0.000 0.000 0.000", "N 0.000 0.000 1.806", "N -1.480 -0.854 -0.594", "N 0.000 1.709 -0.593", "N 1.480 -0.854 -0.593", "In -1.747 1.009 2.795", "In 0.000 -2.017 2.795", "In 1.747 1.009 2.795", "In -1.723 -0.995 -2.835", "In 0.000 1.990 -2.835", "In 1.723 -0.995 -2.835", "In 1.754 3.005 -0.004", "In 3.479 0.016 -0.004", "In -1.725 -3.021 -0.004", "In -3.479 0.016 -0.004", "In -1.754 3.005 -0.004", "In 1.726 -3.021 -0.004"], "at_the_reference": ["Si 0.000 0.000 0.000", "N 0.000 0.000 1.803", "N 1.480 0.855 -0.594", "N 0.000 -1.709 -0.594", "N -1.480 0.855 -0.594", "In 1.746 1.008 2.783", "In 0.000 -2.017 2.783", "In -1.746 1.008 2.783", "In 1.725 0.996 -2.830", "In 0.000 -1.992 -2.829", "In -1.725 0.996 -2.830", "In 1.721 3.026 -0.010", "In 3.481 -0.023 -0.010", "In -1.760 -3.003 -0.010", "In 1.760 -3.004 -0.010", "In -3.481 -0.023 -0.010", "In -1.721 3.026 -0.010", "N 0.000 0.000 -3.607"]}, "run_times": ["r²SCAN relaxation of the perfect crystal, in the DFT code (4 atoms): 14 s on 8 vCPUs (AMD EPYC).", "r²SCAN relaxation of a fault, with single points of it and of the perfect crystal, in the DFT code, 2 runs (16 to 36 atoms): 78 to 188 s each on 16 vCPUs (AMD EPYC).", "a search of a guest's sites and forms on the learned potential PET-MAD (192 atoms): 72 s on 16 vCPUs (Intel Xeon).", "r²SCAN runs of the wide cell without a guest, in the DFT code, 2 runs (192 atoms): 19 to 160 s each on 16 vCPUs (AMD EPYC).", "r²SCAN relaxation and single point of a guest at one site, in the DFT code, 6 runs (192 atoms): 321 to 564 s each on 16 vCPUs (AMD EPYC, Intel Xeon).", "HSE06 single points on r²SCAN's structures, in the DFT code (192 atoms): 93 s on one H100.", "PBEsol search for the perfect crystal's volume, in the DFT code (4 atoms): 5 s on 8 vCPUs (AMD EPYC).", "PBEsol single points on r²SCAN's structures, in the DFT code, 4 runs (192 atoms): 223 to 602 s each on 16 vCPUs (AMD EPYC, AMD EPYC 9755, Intel Xeon)."]}